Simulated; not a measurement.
{"formula": "NaEuP2S6", "space_group": "P-1", "property": "Bader charges", "method": {"name": "r²SCAN, with Bader's analysis of the density", "program": "our DFT code", "known_error": "In our tests on over 100 crystals, our DFT code's and VASP's mean charges of an element differed by 0.01 e in the median, and by about 0.3 e at most, in perchlorates, where our DFT code's match a calculation with all the electrons."}, "notes": ["Sites are numbered by element in the order of the structure's list, and are given only where an element's atoms differ by 0.05 e or more.", "A Bader charge is not an oxidation state: in a salt it's usually smaller, and in an alloy it also counts how the atoms share the space.", "Our own script averages the atoms' charges, and gives any maximum of the density on a bond between two like atoms of a non-metal or metalloid to those atoms.", "Electrons between the atoms, as in an electride, count as an atom's unless the density has a maximum there.", "The remaining notes are on the crystal's structure and ground state.", "r²SCAN can make the volume of a compound of divalent Eu 5% too small.", "r²SCAN can choose the wrong magnetic order in a metal."], "caution": "The crystal's structure or ground state is in some doubt; see the notes after the results.", "structure": {"cell": {"a": 7.038, "b": 7.313, "c": 9.228, "alpha": 87.45, "beta": 87.35, "gamma": 88.48}, "sites": [["Na", "2i", 0.0278, 0.1019, 0.211], ["Eu", "2i", 0.4862, 0.6168, 0.2496], ["P", "2i", 0.145, 0.5385, 0.5339], ["P", "2i", 0.4359, 0.8914, 0.9363], ["S", "2i", 0.1299, 0.5375, 0.7522], ["S", "2i", 0.1949, 0.7843, 0.435], ["S", "2i", 0.2084, 0.8012, 0.0595], ["S", "2i", 0.3255, 0.3394, 0.4592], ["S", "2i", 0.3567, 0.3081, 0.0647], ["S", "2i", 0.3725, 0.0088, 0.7431]], "relaxed_in": "r²SCAN", "starting_structure": "a guess, made by putting other elements into another crystal's structure, and relaxing or resizing it with learned potentials"}, "values": {"mean_charges_e": {"Na": 0.89, "Eu": 1.79, "P": 1.4, "S": -0.91}, "charges_of_unlike_sites_e": {"P1": 1.43, "P2": 1.36, "S1": -0.91, "S2": -0.88, "S3": -0.93, "S4": -0.88, "S5": -0.95, "S6": -0.91}, "mean_basin_volumes_Å3": {"Na": 10.6, "Eu": 18.2, "P": 10.6, "S": 31.1}}, "ground_state": {"method": "r²SCAN", "program": "our DFT code", "energy_above_hull_meV_per_atom": 17, "magnetic_order": "ferromagnetic"}, "notes_on_the_results": {"notes": ["The remaining notes are on the crystal's structure and ground state.", "r²SCAN puts europium's filled 4f states too high, which often closes a gap, and then makes its magnetic order unreliable. In that functional the crystal's electrons nearly fill whole bands, so the real one may well be a semiconductor."]}, "run_times": {"this_property": ["Our DFT code, r²SCAN single point with Bader charges (20 atoms, 256 k-points, spin-polarised): 6.4 min on 16 vCPUs (Intel Xeon)."]}}